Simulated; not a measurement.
{"formula": "La2Ru7B8", "space_group": "P4_2/m", "property": "Bader charges", "method": {"name": "r²SCAN, with Bader's analysis of the density", "program": "our DFT code", "known_error": "In our tests on over 100 crystals, our DFT code's and VASP's mean charges of an element differed by 0.01 e in the median, and by about 0.3 e at most, in perchlorates, where our DFT code's match a calculation with all the electrons."}, "notes": ["Sites are numbered by element in the order of the structure's list, and are given only where an element's atoms differ by 0.05 e or more.", "A Bader charge is not an oxidation state: in a salt it's usually smaller, and in an alloy it also counts how the atoms share the space.", "Our own script averages the atoms' charges, and gives any maximum of the density on a bond between two like atoms of a non-metal or metalloid to those atoms.", "Electrons between the atoms, as in an electride, count as an atom's unless the density has a maximum there."], "values": {"mean_charges_e": {"La": 1.6, "Ru": -0.18, "B": -0.24}, "charges_of_unlike_sites_e": {"Ru1": -0.44, "Ru2": -0.16, "Ru3": -0.13}, "mean_basin_volumes_Å3": {"La": 19.8, "Ru": 15.5, "B": 7.8}}, "structure": {"cell": {"a": 6.457, "c": 10.087}, "sites": [["La", "4j", 0.1218, 0.2669, 0], ["Ru", "2e", 0, 0, 0.25], ["Ru", "4j", 0.3983, 0.7158, 0], ["Ru", "8k", 0.205, 0.5998, 0.2528], ["B", "4h", 0.5, 0.5, 0.1581], ["B", "4i", 0, 0.5, 0.4108], ["B", "8k", 0.1039, 0.2765, 0.3285]], "relaxed_in": "r²SCAN", "starting_structure": "a guess, made by putting other elements into another crystal's structure, and relaxing or resizing it with learned potentials"}, "ground_state": {"method": "r²SCAN", "program": "our DFT code", "energy_above_hull_meV_per_atom": 0, "magnetic_order": "none"}, "run_times": {"this_property": ["Our DFT code, r²SCAN single point with Bader charges (34 atoms, 216 k-points): 68 s on 16 vCPUs (Intel Xeon)."]}}